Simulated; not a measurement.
{"film": "amorphous InGaZnO₄ (cooled at 3 K/ps)", "defect": "one added O", "series": "Added O atoms in amorphous InGaZnO₄ (cooled at 3 K/ps), from site to site", "method": "Plane-wave PAW DFT in our DFT code, at the one k-point (¼, ¼, ¼) and at the film's own fixed lattice. r²SCAN found the structures, with the middle of a smooth cutoff at 330 eV in the searches and then at 540 eV. HSE06, DD-PBE0 and HISS are single points at those structures, at 510 eV. DD-PBE0 has 1/ε∞ = 0.275 of exact exchange, by the film's calculated ε∞, and HISS is a double range-separated hybrid. An even number of electrons was relaxed without spin, and then tested for a lower magnetic state in r²SCAN, but in the hybrids only at a peroxide's saddles with a narrow gap. \"HSE06, relaxed\" is no single point, but has each structure converged again in HSE06. At each charge DFT relaxed starting structures about the site. Where a first round of those gave a form of the wanted sort, with an even number of electrons, a learned potential proposed more. The lowest form of that sort was taken, which needn't be the lowest in the cell. Where hops were searched, it then settled, step by step, into any lower minimum that it reaches with its charge kept, either over less than 0.2 eV or, if that minimum is no hop away, by a way no higher than its lowest hop. The film wasn't annealed about it. At −2 the added O is an oxide ion like the rest, and is taken to be the one that is left over when all O are matched to the perfect film's sites by the least movement. At 0 two O are bonded, as a peroxide. The first starts lay within about 3.5 Å of the chosen O, and were followed wherever they relaxed to. The charge −1, which has one hole within 4.2 Å of the added O, was searched from their forms. A single hole counts as trapped if two atoms have at least 0.45 of its spin in r²SCAN, by Hirshfeld's moments. r²SCAN tends to spread a hole, and to distort the film too little about it. It may find none where a hybrid would, and the hybrids' single points may bind one too weakly. That, or a missed form, would make the correlation energy U too low. So a hole was also relaxed in HSE06 directly, with the metals pushed back from one O near the defect, and the spin set there. It began from r²SCAN's lowest minimum, or from the form with no hole, and r²SCAN's starts may include its result. In \"HSE06, relaxed\", levels and comparisons between sites take the lower of the two forms, unless that hole went over 4.2 Å away. Where it's over 0.1 eV the lower, those comparisons leave out the other methods' values that involve this charge, as a film's means always do. They leave out those values in every method where HSE06's hole didn't stay at the defect, and r²SCAN's lies over 0.2 eV above one that spread or went elsewhere. A hop moves the defect by over 1.5 Å, or changes which anions are bonded to each other. It keeps its charge all the way, and in r²SCAN has a barrier back of at least 0.15 eV. Ways on which the charge leaves for a band weren't aimed at, and don't count. An oxide ion often moves by pushing on the next, so any O within 3 Å of it may make that move. But where the spare's own place moves no more than 1.5 Å, it's called a rearrangement, and isn't ranked among the ion's hops. A peroxide's paths were searched without spin, so a lower one on which its two holes part would be missed. A hop's barrier is r²SCAN's highest saddle over the start, with no zero-point energy or correction for images. Where it has several, those within 0.1 eV of that one were tested too, and some lower ones, as where its prefactor is large. So was every saddle at which a peroxide's bond is over 1.6 Å long, or shared with a third O, as the hybrids raise those. Its rate adds the waiting time over any of them that lengthens the wait by a quarter or more in some method. An untested one may still be the slowest. A rate is along that one way, and counts no time in any minimum but the start. A hop's end may fall further. A single hop may be undone, so these aren't the activation energies of diffusion. Climbing-image nudged elastic bands (NEBs) ran towards the likeliest neighbouring minima. A saddle was sought at each hump, and any that converged was relaxed down both sides, until saddles, or NEBs with no hump, joined the two ends, or a few rounds had run. The lowest hops found are given, with each sort of end in turn. Rates are from harmonic transition-state theory with quantum modes and no thermal expansion, times Skodje and Truhlar's tunnelling factor for a parabolic barrier. A prefactor is one saddle's rate divided by exp(−barrier/kT), so it includes the zero-point energy, which the barrier leaves out. Every method's rate has r²SCAN's prefactor, in which any other mode within 15 cm⁻¹ of zero counts as 15. The modes are the whole cell's, at the lower cutoff. Structures and charges are r²SCAN's. A way that was still unjoined after a few rounds of NEBs was dropped, unless those put it under every joined hop, in which case more were run. In, Ga and Zn count as bonded to O, F or N within 2.65, 2.35 and 2.5 Å, and to Cl within 0.35 more. Two anions are bonded within 2.1 Å, or 2.3 with Cl. A metal's count of O leaves out an added O₂. Its bond to O is broken or made if it passes that length by 0.15 Å on both sides.", "film's_making": "The film is modelled by 8 cubic, periodic and stoichiometric cells of 168 atoms, with no surface and no hydrogen of their own. A learned potential cooled each from a melt, at 3 K/ps from 1,900 to 700 K, at no pressure. r²SCAN relaxed the cells to zero pressure, though a cube keeps a shear stress of about 1 GPa, and aged them: it put a vacancy (neutral, and +2) or a proton at each O, or a hydride beside each metal atom, relaxed, undid that and relaxed again, and kept any form that was over 0.04 eV lower with no O–O or metal–metal bond. A wider search can still find lower ones. A sputtered or ALD film isn't made so, and its structure may differ.", "known_errors": "At 14 sites of seven such defects in two compositions, r²SCAN's search was repeated with about twice the starts and paths. Two, of F and Cl in an O's place, found lower starts and hadn't ended. Of the others' 14 lowest barriers, eight stayed within 0.05 eV, and six fell, by 3 to 23%, so a lower hop is often missed. Converged again in cells four times as large, in r²SCAN at the lower cutoff, 13 barriers moved by 0.06 eV (root mean square; 4% of their mean), and one of them by about 20%. Another, which moves 26 atoms, didn't converge there. At the same structures, 94 r²SCAN barriers, none of them O₂'s, differed in VASP by 0.05 eV (root mean square; 4% of their mean), and the oxide ion's by 9%. Against the RPA at the same structures, 131 barriers of F, Cl, N₂ and the oxide ion differed by 8% in r²SCAN, 4% in HSE06, 5% in DD-PBE0 and 14% in HISS (root mean squares, over their mean of 1.3 eV). But 31 of a peroxide were on average 5% under the RPA's in r²SCAN, and 28% over it in HSE06, 33% in DD-PBE0 and 55% in HISS. These defects' prefactors weren't tested, and nor was the harmonic approximation.", "lab_check": "We know of no measured barrier or rate that is surely this defect's, so these values are unchecked.", "cell": {"atoms": "In24 Ga24 Zn24 O96", "side_Å": 12.85, "film's_density_g/cm³": 5.88}, "site": "cell 3, site 111, an O that was chosen at random, apart from its cell's others", "charges": [{"charge": "−2", "start": {"it_is": "an oxide ion", "its_anions": [{"atom": "O", "its_metals_(and_how_many_O_each_has)": "Ga at 1.88 Å (5 O), Ga at 1.94 Å (5 O), In at 2.16 Å (7 O)", "Bader_charge_e": -1.34}]}, "other_charges'_lowest_forms,_with_electrons_at_the_conduction_edge": {"0": {"away_Å": 4.8, "over_this_start,_with_that_move_but_no_barrier_eV": {"r²SCAN": 1.69, "HSE06": 2.07, "DD-PBE0": 2.9, "HISS": 3.07, "HSE06, relaxed": 2.13}}, "−1": {"away_Å": 0.2, "over_this_start,_with_that_move_but_no_barrier_eV": {"r²SCAN": 0.85, "HSE06": 1.26, "DD-PBE0": 1.68, "HISS": 1.72, "HSE06, relaxed": 1.27}}}, "search": "22 relaxations at neighbouring places, 27 NEBs and 19 saddles, some of which may be the same", "hops": [{"hop": "the spare oxide ion moves on", "the_spare's_place_moves,_whichever_O_takes_it,_by_Å": 3.48, "saddles_on_the_way": 2, "film's_change": {"furthest_move": "O by 2.79 Å", "move_over_0.5_Å": "6 O, 2 Zn, 1 In and 1 Ga", "bonds_broken": "3 In–O, 3 Ga–O and 4 Zn–O", "bonds_made": "3 In–O, 2 Ga–O and 4 Zn–O"}, "saddle": {"its_unstable_mode_moves_most": "O", "moving_O's_metals": "Zn at 1.95 Å (4 O), Ga at 1.99 Å (5 O), Ga at 2.23 Å (5 O), Zn at 2.31 Å (5 O)", "atoms_within_3.5_Å_of_the_moving_O_xyz": "O 0.00 0.00 0.00; Zn 0.67 -0.52 -1.76; Ga -1.35 -1.33 0.59; Ga -1.72 1.02 -0.99; Zn 2.03 -0.89 0.67; O -2.06 -0.93 -1.10; O -1.58 -0.19 2.20; O 2.56 -0.59 -1.31; O -0.19 -2.76 1.04; Ga -1.81 1.70 1.90; O -0.95 2.68 -1.48; O 1.47 -0.88 2.79; O -2.85 1.60 0.39; O 1.86 2.55 -0.97; Zn 1.03 3.13 0.62; O -0.41 2.82 1.81; O 0.20 0.56 -3.35; Ga -0.17 -0.42 3.45", "imaginary_wavenumber_cm⁻¹": 133}, "end": {"it_is": "an oxide ion", "its_anions": [{"atom": "O", "its_metals_(and_how_many_O_each_has)": "Ga at 1.89 Å (5 O), Zn at 1.94 Å (4 O), In at 2.21 Å (6 O)", "Bader_charge_e": -1.32}]}, "end_over_the_start_eV": {"r²SCAN": -0.13, "HSE06": -0.22, "DD-PBE0": -0.26, "HISS": -0.48, "HSE06, relaxed": -0.2}, "barrier_eV": {"r²SCAN": 0.65, "HSE06": 0.73, "DD-PBE0": 0.75, "HISS": 0.87, "HSE06, relaxed": 0.75}, "barrier's_range_across_methods": {"eV": 0.22, "percent_of_their_mean": 30}, "repeats": [{"method": "Exact exchange with RPA correlation in our DFT code, on r²SCAN's orbitals, with a screening cutoff of 200 eV and at the same k-point and structures. The program warns of so coarse a mesh, but in one InGaZnO₄ cell a 2×2×2 one moved a level and two barriers of vacancies or H by under 0.01 eV (about 1% of a barrier).", "barrier_eV": 0.69}], "zero-point_change_eV": -0.04, "rates": {"100 °C": {"prefactor_THz": 11.0, "log10_of_the_rate_per_second": {"r²SCAN": 4.3, "HSE06": 3.2, "DD-PBE0": 2.9, "HISS": 1.3, "HSE06, relaxed": 2.9}, "range_in_decades": 3.0}, "250 °C": {"prefactor_THz": 9.6, "log10_of_the_rate_per_second": {"r²SCAN": 6.8, "HSE06": 6.0, "DD-PBE0": 5.8, "HISS": 4.6, "HSE06, relaxed": 5.8}, "range_in_decades": 2.2}, "400 °C": {"prefactor_THz": 9.1, "log10_of_the_rate_per_second": {"r²SCAN": 8.1, "HSE06": 7.5, "DD-PBE0": 7.4, "HISS": 6.4, "HSE06, relaxed": 7.3}, "range_in_decades": 1.7}}}, {"hop": "the spare oxide ion moves on", "the_spare's_place_moves,_whichever_O_takes_it,_by_Å": 1.58, "saddles_on_the_way": 1, "film's_change": {"furthest_move": "O by 1.58 Å", "move_over_0.5_Å": "3 O and 1 Zn", "bonds_broken": "1 In–O, 1 Ga–O and 2 Zn–O", "bonds_made": "1 In–O, 2 Ga–O and 2 Zn–O"}, "saddle": {"its_unstable_mode_moves_most": "O", "moving_O's_metals": "Ga at 1.84 Å (5 O), In at 2.13 Å (7 O), Ga at 2.20 Å (5 O)", "atoms_within_3.5_Å_of_the_moving_O_xyz": "O 0.00 0.00 0.00; Ga 1.26 -0.38 1.29; In -1.07 -0.29 -1.82; Ga 0.88 2.00 -0.29; O -0.17 1.75 -1.77; O 2.34 1.00 0.37; O -0.42 -1.42 2.10; O -2.20 -1.49 -0.25; In -2.23 -0.35 1.65; Zn -0.78 -2.65 0.54; O -0.16 2.68 1.07; O 0.95 -2.91 -0.38; O 1.14 0.79 2.86; O 0.28 -1.56 -2.90; Ga 1.64 -2.20 -1.92; O 2.50 -1.76 1.65", "imaginary_wavenumber_cm⁻¹": 89}, "end": {"it_is": "an oxide ion", "its_anions": [{"atom": "O", "its_metals_(and_how_many_O_each_has)": "Ga at 1.94 Å (5 O), Ga at 2.19 Å (5 O), In at 2.19 Å (6 O), In at 2.21 Å (6 O)", "Bader_charge_e": -1.31}]}, "end_over_the_start_eV": {"r²SCAN": 0.45, "HSE06": 0.48, "DD-PBE0": 0.49, "HISS": 0.52, "HSE06, relaxed": 0.51}, "barrier_eV": {"r²SCAN": 0.69, "HSE06": 0.74, "DD-PBE0": 0.76, "HISS": 0.85, "HSE06, relaxed": 0.76}, "barrier's_range_across_methods": {"eV": 0.16, "percent_of_their_mean": 21}, "zero-point_change_eV": -0.03, "rates": {"100 °C": {"prefactor_THz": 20.0, "log10_of_the_rate_per_second": {"r²SCAN": 3.9, "HSE06": 3.3, "DD-PBE0": 3.1, "HISS": 1.8, "HSE06, relaxed": 3.1}, "range_in_decades": 2.2}, "250 °C": {"prefactor_THz": 19.0, "log10_of_the_rate_per_second": {"r²SCAN": 6.6, "HSE06": 6.2, "DD-PBE0": 6.0, "HISS": 5.0, "HSE06, relaxed": 6.0}, "range_in_decades": 1.5}, "400 °C": {"prefactor_THz": 18.0, "log10_of_the_rate_per_second": {"r²SCAN": 8.1, "HSE06": 7.7, "DD-PBE0": 7.6, "HISS": 6.9, "HSE06, relaxed": 7.6}, "range_in_decades": 1.2}}}], "barriers_of_the_other_hops_that_were_found,_in_r²SCAN_at_the_lower_cutoff_eV": [1.07, 1.09, 1.22, 1.24, 1.44, 1.78, 1.8], "notes": ["r²SCAN's search also met a minimum 0.13 eV under the start, with the defect 3.5 Å away and 10 of the atoms moved by over 0.5 Å."]}, {"charge": "0", "start": {"it_is": "a peroxide ion", "bonds": ["O–O at 1.496 Å"], "its_anions": [{"atom": "O", "its_metals_(and_how_many_O_each_has)": "Zn at 1.97 Å (4 O), Ga at 2.11 Å (5 O), In at 2.29 Å (6 O)", "Bader_charge_e": -0.77}, {"atom": "O", "its_metals_(and_how_many_O_each_has)": "Zn at 2.08 Å (5 O), Zn at 2.14 Å (6 O)", "Bader_charge_e": -0.64}]}, "other_charges'_lowest_forms,_with_electrons_at_the_conduction_edge": {"−1": {"away_Å": 4.8, "over_this_start,_with_that_move_but_no_barrier_eV": {"r²SCAN": -0.85, "HSE06": -0.81, "DD-PBE0": -1.23, "HISS": -1.35, "HSE06, relaxed": -0.85}}, "−2": {"away_Å": 4.8, "over_this_start,_with_that_move_but_no_barrier_eV": {"r²SCAN": -1.69, "HSE06": -2.07, "DD-PBE0": -2.9, "HISS": -3.07, "HSE06, relaxed": -2.13}}}, "search": "36 relaxations at neighbouring places, 16 NEBs and 19 saddles, some of which may be the same", "hops": [{"hop": "the O–O bond passes to another pair of O", "saddles_on_the_way": 3, "film's_change": {"furthest_move": "O by 1.51 Å", "move_over_0.5_Å": "2 O and 1 Zn", "bonds_broken": "2 Zn–O", "bonds_made": "1 Ga–O and 1 Zn–O"}, "saddle": {"its_unstable_mode_moves_most": "O", "bonds": ["O–O at 1.864 Å", "O–O at 1.997 Å"], "its_anions": [{"atom": "O", "its_metals_(and_how_many_O_each_has)": "Ga at 1.89 Å (4 O), Ga at 2.04 Å (6 O), In at 2.16 Å (5 O)", "Bader_charge_e": -1.03}, {"atom": "O", "its_metals_(and_how_many_O_each_has)": "Ga at 2.08 Å (6 O), Zn at 2.28 Å (5 O), Zn at 2.33 Å (5 O)", "Bader_charge_e": -0.63}, {"atom": "O", "its_metals_(and_how_many_O_each_has)": "Ga at 1.93 Å (5 O), Zn at 1.94 Å (5 O), In at 2.09 Å (6 O)", "Bader_charge_e": -1.1}], "moving_O's_metals": "Ga at 2.08 Å (6 O), Zn at 2.28 Å (5 O), Zn at 2.33 Å (5 O)", "atoms_within_3.5_Å_of_the_moving_O_xyz": "O 0.00 0.00 0.00; O -1.01 1.50 0.45; O 1.40 -1.12 -0.89; Ga -1.07 0.95 -1.51; Zn 1.99 0.73 -0.84; Zn -1.66 -1.60 0.37; O -2.51 -0.36 -0.89; O 0.68 2.05 -1.64; In 0.47 3.07 0.34; O -0.81 -0.23 -3.01; Ga -2.54 1.19 1.51; In 0.48 -2.14 -2.46; O -2.43 -0.47 2.22; O 2.43 2.22 0.56; Zn 1.85 -1.40 2.47", "imaginary_wavenumber_cm⁻¹": 318}, "end": {"it_is": "a peroxide ion", "bonds": ["O–O at 1.505 Å"], "its_anions": [{"atom": "O", "its_metals_(and_how_many_O_each_has)": "Ga at 1.91 Å (4 O), In at 2.19 Å (5 O)", "Bader_charge_e": -0.79}, {"atom": "O", "its_metals_(and_how_many_O_each_has)": "Ga at 1.97 Å (5 O), Zn at 2.40 Å (5 O)", "Bader_charge_e": -0.65}]}, "end_over_the_start_eV": {"r²SCAN": 0.51, "HSE06": 0.51, "DD-PBE0": 0.51, "HISS": 0.48, "HSE06, relaxed": 0.5}, "barrier_eV": {"r²SCAN": 0.84, "HSE06": 1.16, "DD-PBE0": 1.21, "HISS": 1.39, "HSE06, relaxed": 1.17}, "barrier's_range_across_methods": {"eV": 0.55, "percent_of_their_mean": 48}, "repeats": [{"method": "Exact exchange with RPA correlation in our DFT code, on r²SCAN's orbitals, with a screening cutoff of 200 eV and at the same k-point and structures. The program warns of so coarse a mesh, but in one InGaZnO₄ cell a 2×2×2 one moved a level and two barriers of vacancies or H by under 0.01 eV (about 1% of a barrier).", "barrier_eV": 0.91}], "zero-point_change_eV": -0.01, "rates": {"100 °C": {"prefactor_THz": 7.4, "log10_of_the_rate_per_second": {"r²SCAN": 1.6, "HSE06": -2.9, "DD-PBE0": -3.5, "HISS": -5.9, "HSE06, relaxed": -2.9}, "range_in_decades": 7.5}, "250 °C": {"prefactor_THz": 7.1, "log10_of_the_rate_per_second": {"r²SCAN": 4.8, "HSE06": 1.6, "DD-PBE0": 1.2, "HISS": -0.5, "HSE06, relaxed": 1.6}, "range_in_decades": 5.3}, "400 °C": {"prefactor_THz": 6.9, "log10_of_the_rate_per_second": {"r²SCAN": 6.6, "HSE06": 4.1, "DD-PBE0": 3.8, "HISS": 2.4, "HSE06, relaxed": 4.1}, "range_in_decades": 4.1}}}], "barriers_of_the_other_hops_that_were_found,_in_r²SCAN_at_the_lower_cutoff_eV": [1.11, 1.12, 1.37, 1.39, 1.46, 1.57, 1.66, 1.69], "notes": ["r²SCAN's search also met a minimum 0.35 eV under the start, with the defect 3.4 Å away and 5 of the atoms moved by over 0.5 Å.", "In r²SCAN, HSE06, DD-PBE0, HISS and relaxed HSE06, another charge's lowest form lies under the top of every hop that was found, so it may sooner change its charge in a film that has free electrons. Doing so in place may take more."]}], "note_on_the_runs": "A run of rough relaxations has up to four, with the time of all and the steps of the longest.", "run_times": ["rough r²SCAN relaxations of a search, in our DFT code, 15 runs (169 atoms): 271 to 2,466 s each on 4 vCPUs (AMD EPYC, Intel Xeon).", "rough r²SCAN bands, with their saddles and descents, in our DFT code, 43 runs (169 atoms): 223 to 4,732 s each on 4 vCPUs (AMD EPYC, Intel Xeon).", "r²SCAN saddle search and single point, in our DFT code, 3 runs (169 atoms): 234 to 412 s each on 8 vCPUs (AMD EPYC).", "single points in HSE06, DD-PBE0, HISS, with the search for lower states, in our DFT code, 6 runs (169 atoms): 40 to 66 s each on one H100.", "HSE06 saddle search and single point, in our DFT code, 3 runs (169 atoms): 41 to 42 s each on one H100.", "r²SCAN relaxation and single point, in our DFT code, 3 runs (169 atoms): 226 to 519 s each on 8 vCPUs (AMD EPYC, Intel Xeon).", "HSE06 relaxation and single point, in our DFT code, 3 runs (169 atoms): 24 to 37 s each on one H100.", "the whole cell's rough r²SCAN force constants, by finite differences, in our DFT code, 5 runs (169 atoms): 182 to 223 s each on one H100.", "single point with r²SCAN, then the RPA, in our DFT code, 4 runs (169 atoms): 95 to 98 s each on one H100."]}